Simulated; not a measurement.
{"formula": "ThMgZn4", "space_group": "P6/mmm", "property": "plasma frequency and Fermi velocity", "method": {"name": "r²SCAN", "program": "The DFT code and BoltzTraP2 26.3.1", "known_error": "In our tests on 28 metals, its plasma frequencies missed the measured ones by 13% in the median and were mostly too high, most of all in the magnets Fe and FeSn, at 1.7 and 2.6 times the measured."}, "notes": ["BoltzTraP2 interpolated the bands from 162 irreducible k-points. The sums over the Fermi surface are at 300 K, without spin–orbit coupling. The plasma frequency is Drude's, unscreened. All electrons are taken to have one mean free path λ, which isn't calculated. Correlations that make electrons heavier are left out."], "values": {"plasma_frequency_eV": 4.23, "rms_fermi_velocity_1e5_m_per_s": 5.67, "resistivity_times_mean_free_path_1e-16_ohm_m2": 16.7, "lowest_plasma_frequency_eV": 4.16, "highest_plasma_frequency_eV": 4.38, "resistivity_times_mean_free_path_along_best_axis_1e-16_ohm_m2": 15.1, "resistivity_times_mean_free_path_along_worst_axis_1e-16_ohm_m2": 17.6}, "structure": {"cell": {"a": 4.322, "c": 7.042}, "sites": [["Th", "1a", 0, 0, 0], ["Mg", "1b", 0, 0, 0.5], ["Zn", "4h", "1/3", "2/3", 0.2894]], "relaxed_in": "r²SCAN", "starting_structure": "a guess, made by putting other elements into another crystal's structure, and relaxing or resizing it with learned potentials"}, "ground_state": {"method": "r²SCAN", "program": "dft", "energy_above_hull_meV_per_atom": 0, "magnetic_order": "none"}, "notes_on_the_results": {"notes": ["The plasma frequency is 4.16 eV in the ab plane and 4.38 along c, with a root mean square of 4.23. On their own k-mesh, these sums have 0.41 states per eV and atom at the Fermi level.", "The resistivity times λ is 17.6 × 10⁻¹⁶ Ω m² in the ab plane and 15.1 along c, with a harmonic mean of 16.7."]}, "run_times": {"this_property": ["r²SCAN single point with band energies, 2 runs (6 atoms, 486 k-points): 11 s (bands at 64 k-points) and 13 s (bands at 162 k-points) on 4 vCPUs (Intel Xeon).", "r²SCAN single point with band energies (6 atoms, 486 k-points, bands at 320 k-points): 10 s on 16 vCPUs (Intel Xeon).", "BoltzTraP2, band interpolation and Boltzmann transport, 2 runs (6 atoms, 5 bands): 6 s (64 irreducible k-points) and 11 s (162 irreducible k-points) on 4 vCPUs (AMD EPYC).", "Together these used 5.4 vCPU-minutes."]}}